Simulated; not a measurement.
{"series": "Guests at the (11-21)[1-100] symmetric tilt boundary of Ti (hcp)", "what_changes": "the guest", "about": "These values are gathered from the members' own records, and the series may have further members that aren't given here. A pair of members is compared in the methods that have both. The methods disagree on it if two put it in opposite orders, each by more than any stated margin, and it's otherwise too close to tell if one is within that margin. Signs are counted likewise. A percentage is null where the mean size is within the margin. Agreement between methods doesn't show that they're right.", "quantities": [{"quantity": "segregation energy, in eV: the guest's lowest form at the boundary less its lowest in the bulk, so negative where it's bound", "methods_and_checks": ["r²SCAN relaxations, from a learned potential's search, with the other methods as single points on those structures, scaled to their own lattices. They're at 0 K, with one guest in a small periodic cell. In our tests on 14 cases in metals, twice the area moved the lowest segregation energy by 0.04 eV on average (6% of the mean size, and at most 0.20 eV), and the change in the work of separation by 0.05 eV on average (5% of the mean size, and at most 0.39 eV). Harder searches on other potentials found a form over 0.05 eV lower, in the bulk or at the boundary, in none of 40 random cases, and on the faces in 1 of 40. This sort missed its lab check, of segregation energies in metals. Differences between guests' enthalpies in one metal were off by 0.43 eV, or 139% of their measured size. The median of three of our higher-energy boundaries stood for a polycrystal. Ours is the lowest site's energy at 0 K, while a measurement is made hot, and averages over many sites."], "members": [{"member": "O", "r²SCAN": 0.02, "PBEsol": -0.03, "RPBE": -0.08}, {"member": "Cd", "r²SCAN": -0.04, "PBEsol": -0.13, "RPBE": -0.19}], "agreement": {"margin": 0.05, "all methods": {"on_each_member's_sign": {"agree": 0, "disagree": 0, "too_close_to_tell": 2}, "on_each_pair's_order": {"agree": 1, "disagree": 0}}, "PBEsol against r²SCAN": {"on_each_member's_sign": {"agree": 0, "disagree": 0, "too_close_to_tell": 2}, "on_each_pair's_order": {"agree": 1, "disagree": 0}, "mean_difference": -0.07, "mean_absolute_difference_as_percent_of_the_mean_size": null, "mean_absolute_difference_in_changes_between_members_as_percent_of_their_mean_size": 66.7}, "RPBE against r²SCAN": {"on_each_member's_sign": {"agree": 0, "disagree": 0, "too_close_to_tell": 2}, "on_each_pair's_order": {"agree": 1, "disagree": 0}, "mean_difference": -0.125, "mean_absolute_difference_as_percent_of_the_mean_size": null, "mean_absolute_difference_in_changes_between_members_as_percent_of_their_mean_size": 83.3}}}, {"quantity": "change in the ideal work of separation, in eV for each guest, when the boundary is parted into two free faces, with the guest in its lowest form on or just under either face", "methods_and_checks": ["r²SCAN relaxations, from a learned potential's search, with the other methods as single points on those structures, scaled to their own lattices. They're at 0 K, with one guest in a small periodic cell. In our tests on 14 cases in metals, twice the area moved the lowest segregation energy by 0.04 eV on average (6% of the mean size, and at most 0.20 eV), and the change in the work of separation by 0.05 eV on average (5% of the mean size, and at most 0.39 eV). Harder searches on other potentials found a form over 0.05 eV lower, in the bulk or at the boundary, in none of 40 random cases, and on the faces in 1 of 40. This sort passed its lab check, of the sign of a guest's effect on cohesion in metals. Most of those measurements are loose, and the size of the change is unchecked."], "members": [{"member": "O", "note": "In r²SCAN, PBEsol and RPBE, on the faces, the cell without the guest is magnetic, which may be an artefact.", "r²SCAN": -0.08, "PBEsol": 0.01, "RPBE": -0.28}, {"member": "Cd", "note": "In r²SCAN, PBEsol and RPBE, on the faces, the cell without the guest is magnetic, which may be an artefact.", "r²SCAN": -1.14, "PBEsol": -0.91, "RPBE": -1.0}], "agreement": {"margin": 0.05, "all methods": {"on_each_member's_sign": {"agree": 1, "disagree": 0, "too_close_to_tell": 1}, "on_each_pair's_order": {"agree": 1, "disagree": 0}}, "PBEsol against r²SCAN": {"on_each_member's_sign": {"agree": 1, "disagree": 0, "too_close_to_tell": 1}, "on_each_pair's_order": {"agree": 1, "disagree": 0}, "mean_difference": 0.16, "mean_absolute_difference_as_percent_of_the_mean_size": 26.2, "mean_absolute_difference_in_changes_between_members_as_percent_of_their_mean_size": 13.2}, "RPBE against r²SCAN": {"on_each_member's_sign": {"agree": 2, "disagree": 0}, "on_each_pair's_order": {"agree": 1, "disagree": 0}, "mean_difference": -0.03, "mean_absolute_difference_as_percent_of_the_mean_size": 27.9, "mean_absolute_difference_in_changes_between_members_as_percent_of_their_mean_size": 32.1}}}]}